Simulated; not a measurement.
{"series": "The ideal strength of D0₂₂ NbAl3 in shear on (0 0 1) along [0 1 0], by pressure", "what_changes": "the hydrostatic pressure", "about": "These values are gathered from the members' own records, and the series may have further members that aren't given here. A pair of members is compared in the methods that have both. The methods disagree on it if two put it in opposite orders, each by more than any stated margin, and it's otherwise too close to tell if one is within that margin. Signs are counted likewise. A percentage is null where the mean size is within the margin. Agreement between methods doesn't show that they're right.", "quantities": [{"quantity": "the peak stress, in GPa", "methods_and_checks": [{"for": ["-2 GPa", "4 GPa", "8 GPa"], "about": "The ideal strength is the first peak of the true stress against the engineering strain, along a path that keeps the cell's periodicity and the symmetry that the load leaves. It is an upper bound for a crystal with no defects, and real ones usually fail far below it. Each functional followed its own path in VASP 6.6.1 (a patched build). Values of this sort haven't been checked against measurements."}, {"for": ["0 GPa"], "about": "The ideal strength is the first peak of the true stress against the engineering strain, along a path that keeps the cell's periodicity and the symmetry that the load leaves. It is an upper bound for a crystal with no defects, and real ones usually fail far below it. Each functional followed its own path in VASP 6.6.1 (a patched build). On the cases calculated so far, the main method missed its check against published measurements, most of them taken from abstracts or at second hand: a crystal's lowest limit in shear differed from the stress at an indenter's first pop-in by 38% (1.9 GPa) at the median of 22 crystals, and was the higher in 12, and the order was right in 83% of the pairs whose measurements differ by over 30%."}], "members": [{"member": "-2 GPa", "note": "In r²SCAN the path becomes unstable at about 23.9% strain and 18.9 GPa, which is 94% of its highest stress, by a soft phonon at q = (0.5, 0.5, 0). Beyond that the crystal would leave this path. It may fail there, or turn into a less symmetric form that carries more, which wasn't followed.", "r2SCAN": 20.1, "PBEsol": 18.3, "RPBE": 16.4}, {"member": "0 GPa", "note": "In r²SCAN the path becomes unstable at about 24.1% strain and 20.0 GPa, which is 94% of its highest stress, by a soft phonon at q = (0.5, 0.5, 0). Beyond that the crystal would leave this path. It may fail there, or turn into a less symmetric form that carries more, which wasn't followed.", "r2SCAN": 21.3, "PBEsol": 19.5, "RPBE": 17.7}, {"member": "4 GPa", "note": "In r²SCAN the path becomes unstable at about 24.3% strain and 22.1 GPa, which is 93% of its highest stress, by a soft phonon at q = (0.5, 0.5, 0). Beyond that the crystal would leave this path. It may fail there, or turn into a less symmetric form that carries more, which wasn't followed.", "r2SCAN": 23.7, "PBEsol": 21.8, "RPBE": 20.0}, {"member": "8 GPa", "note": "In r²SCAN the path becomes unstable at about 24.4% strain and 24.0 GPa, which is 93% of its highest stress, by a soft phonon at q = (0.5, 0.5, 0). Beyond that the crystal would leave this path. It may fail there, or turn into a less symmetric form that carries more, which wasn't followed.", "r2SCAN": 25.8, "PBEsol": 23.8, "RPBE": 22.1}], "agreement": {"margin": 0.2, "all methods": {"on_each_member's_sign": {"agree": 4, "disagree": 0}, "on_each_pair's_order": {"agree": 6, "disagree": 0}}, "PBEsol against r2SCAN": {"on_each_member's_sign": {"agree": 4, "disagree": 0}, "on_each_pair's_order": {"agree": 6, "disagree": 0}, "mean_difference": -1.88, "mean_absolute_difference_as_percent_of_the_mean_size": 8.3, "mean_absolute_difference_in_changes_between_members_as_percent_of_their_mean_size": 3.6}, "RPBE against r2SCAN": {"on_each_member's_sign": {"agree": 4, "disagree": 0}, "on_each_pair's_order": {"agree": 6, "disagree": 0}, "mean_difference": -3.68, "mean_absolute_difference_as_percent_of_the_mean_size": 16.2, "mean_absolute_difference_in_changes_between_members_as_percent_of_their_mean_size": 1.5}}}, {"quantity": "the strain at the peak, in per cent", "methods_and_checks": [{"for": ["-2 GPa", "4 GPa", "8 GPa"], "about": "The ideal strength is the first peak of the true stress against the engineering strain, along a path that keeps the cell's periodicity and the symmetry that the load leaves. It is an upper bound for a crystal with no defects, and real ones usually fail far below it. Each functional followed its own path in VASP 6.6.1 (a patched build). Values of this sort haven't been checked against measurements."}, {"for": ["0 GPa"], "about": "The ideal strength is the first peak of the true stress against the engineering strain, along a path that keeps the cell's periodicity and the symmetry that the load leaves. It is an upper bound for a crystal with no defects, and real ones usually fail far below it. Each functional followed its own path in VASP 6.6.1 (a patched build). On the cases calculated so far, the main method missed its check against published measurements, most of them taken from abstracts or at second hand: a crystal's lowest limit in shear differed from the stress at an indenter's first pop-in by 38% (1.9 GPa) at the median of 22 crystals, and was the higher in 12, and the order was right in 83% of the pairs whose measurements differ by over 30%."}], "members": [{"member": "-2 GPa", "note": "In r²SCAN the path becomes unstable at about 23.9% strain and 18.9 GPa, which is 94% of its highest stress, by a soft phonon at q = (0.5, 0.5, 0). Beyond that the crystal would leave this path. It may fail there, or turn into a less symmetric form that carries more, which wasn't followed.", "r2SCAN": 31.5, "PBEsol": 31.5, "RPBE": 31.5}, {"member": "0 GPa", "note": "In r²SCAN the path becomes unstable at about 24.1% strain and 20.0 GPa, which is 94% of its highest stress, by a soft phonon at q = (0.5, 0.5, 0). Beyond that the crystal would leave this path. It may fail there, or turn into a less symmetric form that carries more, which wasn't followed.", "r2SCAN": 31.5, "PBEsol": 31.5, "RPBE": 31.5}, {"member": "4 GPa", "note": "In r²SCAN the path becomes unstable at about 24.3% strain and 22.1 GPa, which is 93% of its highest stress, by a soft phonon at q = (0.5, 0.5, 0). Beyond that the crystal would leave this path. It may fail there, or turn into a less symmetric form that carries more, which wasn't followed.", "r2SCAN": 31.5, "PBEsol": 31.5, "RPBE": 31.5}, {"member": "8 GPa", "note": "In r²SCAN the path becomes unstable at about 24.4% strain and 24.0 GPa, which is 93% of its highest stress, by a soft phonon at q = (0.5, 0.5, 0). Beyond that the crystal would leave this path. It may fail there, or turn into a less symmetric form that carries more, which wasn't followed.", "r2SCAN": 31.5, "PBEsol": 31.5, "RPBE": 31.5}], "agreement": {"margin": 2.0, "all methods": {"on_each_member's_sign": {"agree": 4, "disagree": 0}, "on_each_pair's_order": {"agree": 0, "disagree": 0, "too_close_to_tell": 6}}, "PBEsol against r2SCAN": {"on_each_member's_sign": {"agree": 4, "disagree": 0}, "on_each_pair's_order": {"agree": 0, "disagree": 0, "too_close_to_tell": 6}, "mean_difference": 0.0, "mean_absolute_difference_as_percent_of_the_mean_size": 0.0, "mean_absolute_difference_in_changes_between_members_as_percent_of_their_mean_size": null}, "RPBE against r2SCAN": {"on_each_member's_sign": {"agree": 4, "disagree": 0}, "on_each_pair's_order": {"agree": 0, "disagree": 0, "too_close_to_tell": 6}, "mean_difference": 0.0, "mean_absolute_difference_as_percent_of_the_mean_size": 0.0, "mean_absolute_difference_in_changes_between_members_as_percent_of_their_mean_size": null}}}]}